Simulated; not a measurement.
{"what": "One Ar atom of 50 eV hits Mo(110), with half a layer of O in threefold hollows (2×1), along the normal, as an ion from a plasma would", "aimed_at": "point 1 of an evenly scattered sequence", "series": "Other records change one of the energy, the projectile, the angle, the aim and the surface.", "method": "Born–Oppenheimer dynamics on r²SCAN forces from plane-wave PAW DFT in VASP, at a cutoff of 400 eV, with the PAW files Mo_sv_GW, O_GW_new and Ar_GW, the Γ point, Gaussian smearing of 0.2 eV and no dipole correction. Our script moved the atoms by velocity Verlet, with a varying time step. The slab was relaxed in r²SCAN, to forces of 0.03 eV/Å, and starts at rest, with no thermal or zero-point motion. The Ar arrives as a neutral atom with 50 eV far from the surface, and stands for an ion that has been neutralised on its way in. The atoms at the slab's back are on weak springs, with friction and a mass of at least 16 daltons, so that they take up the shock as a deep solid would. Atoms over 5.4 Å to the side of the first contact have a weaker friction, which takes up what would have spread sideways, unless the projectile has touched them or they're off their sites. Spin-polarised states are tried as atoms come loose, but only for H and for those with two or more unpaired electrons when free, and not always for fast ones, which can be taken out from 1 Å beyond a bond's length. If a trial's state is lower, and the atom or group that gains the moment is loose, that gets the difference back as motion, having been pulled back by too high a state. Otherwise the difference is lost. Whatever comes clear of the slab is taken out of the cell, and its energy is corrected for the rest of its way by calculating it and the slab apart. The run ends 60 fs after the last atom had 1 eV or was on its way out, or at a limit of time or steps. It goes on for up to 510 fs after the hardest collision while a halogen, or a projectile heavier than He, is driven in and most of the energy is potential, since it may then rebound. If a bond has changed, an atom other than H is over 2 Å from its place, or the slab has gained or lost an atom, it's then relaxed with its back held, which is a sudden quench.", "surface": "The slab was cut from the bulk crystal, with 4 atomic layers. The lowest 2 are held at the bulk's places. The pattern of O is borrowed from W(110). For this impact it was repeated sideways, to 1.62 times the area and thickened by 2.2 Å of its crystal. The cell is Mo₁₃₀O₁₃, over 182 Å², and 10.0 Å thick. Here only 26 atoms count as its back, and the rest are free.", "known_errors": "This is one trajectory, and no yield or mean. The first collision changes smoothly with the aim and the energy, but what leaves and what damage stays can change wholly with a shift of a few tenths of an Å, as a real surface's vibrations would bring. The surface is undamaged, where one under a plasma is soon disordered. The electrons stay in their ground state, so an ion's neutralisation energy and any heating of the electrons are left out. Along the part of its path that lies no more than 1 Å outside the slab, Lindhard and Scharff's formula puts the projectile's loss to them at 2.9 eV (6% of its energy), which is only a rough guide for so slow an atom. The usual cells' sizes and frictions were tested with the learned potential NEP89 and a ZBL repulsion, on 780 impacts of Ar at 25 to 75 eV on 13 surfaces, against cells of about 800 to 1,500 atoms, which for the amorphous ones were wider but no deeper. The projectile's fate was the same in 97%, and the energy that it kept differed by a mean 0.4% of the impact's. Where either cell lost an atom off its top, both lost as many in about 70%. The counts of broken bonds differed by 28% of their mean. This sort of impact hasn't been checked against measurements.", "doubts": ["Some of these results are doubtful; see the notes after them."], "depths": "Depths count down from the host's top, which is the highest atom of its own elements in the slab at rest, outside any loose molecule, and are negative above that. Bonds are judged by distance.", "first_atoms_near_the_line_of_flight_in_r²SCAN": [{"atom": "Mo", "depth_Å": 0.08, "off_the_line_by_Å": 0.97, "bonded_to": "10 Mo and 1 O", "its_shortest_bond_Å": 2.03, "Bader_charge_e": 0.36}, {"atom": "Mo", "depth_Å": 0.0, "off_the_line_by_Å": 1.7, "bonded_to": "10 Mo and 2 O", "its_shortest_bond_Å": 2.04, "Bader_charge_e": 0.61}, {"atom": "Mo", "depth_Å": 2.27, "off_the_line_by_Å": 1.25, "bonded_to": "14 Mo", "its_shortest_bond_Å": 2.7, "Bader_charge_e": 0.04}, {"atom": "Mo", "depth_Å": 2.27, "off_the_line_by_Å": 1.61, "bonded_to": "14 Mo", "its_shortest_bond_Å": 2.7, "Bader_charge_e": 0.04}], "outcome_in_r²SCAN": "The Ar is reflected, and keeps 5.36 eV (10.7% of its energy). Nothing else leaves within 700 fs. Once relaxed, atoms of the slab that have moved by over 1 Å: 2 O (the deepest began 1.1 Å above the host's top). The furthest move is 3.24 Å. Bonds between its remaining atoms that are broken: 3 Mo–O. New ones: 3 Mo–O (2.01 to 2.11 Å).", "the_trajectory_in_r²SCAN": {"fs": 700, "steps": 270, "the_projectile's_greatest_depth_Å": -0.36, "its_closest_approaches_Å": {"Mo": 1.48, "O": 2.35}, "what_came_clear": [{"what": "Ar", "through": "the top", "clear_after_fs": 122, "kinetic_energy_far_away_eV": 5.36, "degrees_from_the_normal": 18, "turned_by_degrees": 162, "cost_of_the_rest_of_its_way_when_taken_out_eV": 0.02}], "greatest_kinetic_energy_of_one_of_the_slab's_atoms_eV": {"Mo": {"in_the_trajectory": 14.72, "from_a_head-on_collision_of_two_free_atoms": 41.51}, "O": {"in_the_trajectory": 2.66, "from_a_head-on_collision_of_two_free_atoms": 40.84}}, "where_the_energy_is_at_the_end_eV": {"the_motion_of_all_that_left": 5.36, "the_motion_of_all_that_stayed": 7.05, "potential_energy": 7.29, "taken_up_by_friction": 30.39, "lost_by_the_total's_error": -0.09}, "some_steps": {"columns": ["fs", "the projectile's depth, Å", "its kinetic energy, eV", "its nearest atom, Å", "the slab's kinetic energy, eV", "the potential energy, eV"], "rows": [[0.8, -3.99, 50.04, "O 3.75", 0.0, -0.04], [5.0, -3.34, 50.0, "O 3.28", 0.0, -0.02], [9.2, -2.69, 49.73, "O 2.88", 0.0, 0.24], [13.4, -2.04, 48.44, "Mo 2.33", 0.01, 1.51], [17.8, -1.39, 41.01, "Mo 1.78", 0.15, 8.75], [21.8, -0.89, 22.59, "Mo 1.49", 3.15, 24.35], [23.0, -0.78, 18.46, "Mo 1.48", 5.72, 25.88], [32.4, -0.39, 8.79, "Mo 1.67", 23.71, 17.39], [60.0, -0.99, 4.96, "O 2.38", 22.18, 22.97], [73.2, -1.57, 5.13, "O 2.44", 21.52, 23.39], [86.1, -2.18, 5.29, "O 2.76", 17.72, 26.8], [111.7, -3.41, 5.39, "O 3.47", 10.61, 32.23], [151.9, null, null, null, 11.09, 29.33], [688.1, null, null, null, 6.73, 8.0]]}}, "the_hardest_collision": {"about": "The step with the greatest force on the projectile, before anything had left. Its potential energy counts from the slab at rest and the projectile far away, and is a single point in each method on r²SCAN's structures. ", "fs": 21.8, "depth_Å": -0.89, "nearest_atom": "Mo", "distance_Å": 1.49, "r²SCAN_force_eV_per_Å": 70.0, "the_projectile's_kinetic_energy_eV": 22.59, "potential_energy_eV": {"r²SCAN": 24.35, "r²SCAN+rVV10": 24.13, "PBEsol": 23.14, "RPBE": 25.04}, "the_methods'_spread": "1.90 eV, which is 4% of the impact's energy"}, "afterwards": {"about": "The slab was relaxed in r²SCAN to forces of 0.06 eV/Å, which can leave a few tenths of an eV of strain. The lasting energy is that of this slab, and of each atom or group that was taken out, relaxed and at rest, over the untouched slab's and the free projectile's. The other methods' are single points on r²SCAN's structures. One k-point couples the damage to its periodic images, so each method's value includes +0.15 eV, by which a shifted 2×2 mesh changes r²SCAN's on the same structures.", "lasting_energy_eV (negative is downhill)": {"r²SCAN": 0.29, "r²SCAN+rVV10": 0.29, "PBEsol": 0.27, "RPBE": 0.28}, "methods_on_its_sign": "they agree", "starting_places_with_no_like_atom_within_1_Å": "2 O", "the_furthest_moves_of_over_1_Å": ["O from -3.10 0.56 1.12 to -1.20 3.19 1.14", "O from -2.19 -2.00 1.12 to -3.10 -1.32 1.07"]}, "tests": [{"test": "The whole impact again in PBEsol, on the slab relaxed in that at the same lattice", "outcome": "The Ar is reflected, and keeps 3.52 eV (7.0% of its energy). Nothing else leaves within 487 fs. Once relaxed, atoms of the slab that have moved by over 1 Å: 2 O (the deepest began 1.1 Å above the host's top). The furthest move is 2.57 Å. Bonds between its remaining atoms that are broken: 3 Mo–O. New ones: 3 Mo–O (2.05 to 2.10 Å).", "the_projectile's_greatest_depth_Å": -0.28, "the_fastest_recoil_eV": 14.35}, {"test": "The whole impact again in RPBE, on the slab relaxed in that at the same lattice", "outcome": "The Ar is reflected, and keeps 5.35 eV (10.7% of its energy). Nothing else leaves within 564 fs. Once relaxed, atoms of the slab that have moved by over 1 Å: 3 O (the deepest began 1.2 Å above the host's top). The furthest move is 1.99 Å. Bonds between its remaining atoms that are broken: 3 Mo–O. New ones: 3 Mo–O (2.01 to 2.10 Å).", "the_projectile's_greatest_depth_Å": -0.35, "the_fastest_recoil_eV": 14.42}], "starting_structure": {"about": "36 atoms at and beneath the first contact, relaxed in r²SCAN. All places are in Cartesian Å, with x and y from the aim, and z from the host's top. The line of flight crosses x = y = 0 at z = 3.11.", "cell": [[-9.076, 10.268, 0.0], [-6.353, -12.835, 0.0], [0.0, 0.0, 24.0]], "atoms": ["O 2.35 0.57 1.12", "O -2.19 -2.00 1.12", "O -3.10 0.56 1.12", "O 1.44 3.13 1.12", "O 3.25 -2.00 1.12", "O -1.28 -4.57 1.12", "O -4.01 3.13 1.12", "Mo -1.66 -0.38 0.00", "Mo -0.75 -2.95 0.00", "Mo -2.56 2.19 0.00", "Mo 2.88 2.19 0.00", "Mo 3.79 -0.38 0.00", "Mo 1.97 4.75 0.00", "Mo 0.16 -5.51 0.00", "Mo 4.70 -2.95 0.00", "Mo 0.93 -0.27 -0.08", "Mo 0.03 2.29 -0.08", "Mo 1.84 -2.84 -0.08", "Mo -4.51 -0.27 -0.08", "Mo -3.60 -2.84 -0.08", "Mo -0.88 4.86 -0.08", "Mo 1.94 0.95 -2.22", "Mo -2.60 -1.62 -2.22", "Mo 2.85 -1.62 -2.22", "Mo -3.51 0.95 -2.22", "Mo 1.03 3.51 -2.22", "Mo -1.69 -4.19 -2.22", "Mo -0.80 0.96 -2.27", "Mo 0.11 -1.61 -2.27", "Mo -1.71 3.52 -2.27", "Mo 1.02 -4.18 -2.27", "Mo 4.65 0.96 -2.27", "Mo 1.04 -0.36 -4.49", "Mo 0.13 2.21 -4.49", "Mo -1.69 -0.34 -4.49", "Mo -0.78 -2.90 -4.49"]}, "notes_on_the_results": {"doubts": ["The run reached its limit of time at 700 fs, so more might yet have happened."]}, "run_times": ["r²SCAN relaxation in VASP (143 atoms): 10,318 s on 32 vCPUs (AMD EPYC).", "single points of a free atom or molecule in VASP, in several spin states (r²SCAN) (1 atoms): 32 s on 16 vCPUs (AMD EPYC).", "a leg of a r²SCAN trajectory in VASP, 8 runs (144 atoms): 7,103 to 12,583 s each on 32 vCPUs (AMD EPYC, Intel Xeon).", "single points in VASP (r²SCAN, r²SCAN+rVV10, PBEsol, RPBE), 3 runs (143 to 144 atoms): 1,731 to 2,171 s each on 32 vCPUs (AMD EPYC, Intel Xeon).", "single points of a free atom or molecule in VASP, in several spin states (r²SCAN, r²SCAN+rVV10, PBEsol, RPBE) (1 atoms): 54 s on 16 vCPUs (AMD EPYC).", "r²SCAN relaxation in VASP, after an impact (143 atoms): 6,071 s on 32 vCPUs (AMD EPYC).", "single point in VASP (r²SCAN), 2 runs (143 atoms): 4,399 to 4,682 s each on 32 vCPUs (AMD EPYC, Intel Xeon).", "r²SCAN single point in VASP, with Bader's charges by critic2 (143 atoms): 1,373 s on 32 vCPUs (Intel Xeon).", "PBEsol relaxation in VASP (143 atoms): 3,819 s on 32 vCPUs (Intel Xeon).", "single points of a free atom or molecule in VASP, in several spin states (PBEsol) (1 atoms): 13 s on 16 vCPUs (AMD EPYC).", "a leg of a PBEsol trajectory in VASP, 4 runs (144 atoms): 3,044 to 12,423 s each on 32 vCPUs (AMD EPYC, Intel Xeon).", "PBEsol relaxation in VASP, after an impact (143 atoms): 4,687 s on 32 vCPUs (AMD EPYC).", "RPBE relaxation in VASP (143 atoms): 4,405 s on 32 vCPUs (AMD EPYC).", "single points of a free atom or molecule in VASP, in several spin states (RPBE) (1 atoms): 24 s on 16 vCPUs (AMD EPYC).", "a leg of a RPBE trajectory in VASP, 4 runs (144 atoms): 3,757 to 12,505 s each on 32 vCPUs (AMD EPYC, Intel Xeon).", "RPBE relaxation in VASP, after an impact (143 atoms): 4,333 s on 32 vCPUs (AMD EPYC)."]}